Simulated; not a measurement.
{"formula": "CaAu2In2", "space_group": "Pnma", "property": "orbital make-up of the electronic states", "method": {"name": "r²SCAN, with Löwdin's projections of the states", "program": "our DFT code", "known_error": "In our tests on 61 crystals, our DFT code and VASP agreed within 0.05 eV on a centre and 1 point on a share nine times in ten, but another choice of orbitals often changes a share by 10 to 60% of itself, and typically moves a centre by 0.1 eV, or by 0.3 for an early metal's d and 0.7 for a metal's p."}, "notes": ["Our DFT code projects the states on free atoms' orbitals, made orthogonal by Löwdin's method, and our own script averages over energy, so counts and shares are approximate.", "A shell's centre is the mean energy of the middle 80% of its filled states, over all its element's atoms, and its marks are the means around their 10% and 90% points. Its count includes its share of the bonds, so a formally empty shell has one too.", "Energies are from the Fermi level, and states are counted down to −12 eV, or −17 for In 5s and In 5p. A shell may have gaps between its marks, so its centre is a mean and needn't be a level. Weight in a distant band can pull a mark far out, and the centre too.", "Densities of states are of both spins, and are converged to about 5%, except beside narrow peaks and in dips. Those at the Fermi level are averaged over about 0.1 eV, so beside a steep edge they take in its tail.", "The rest of the states lies in shells that aren't named, such as most elements' outer s, or in no orbital, as between the atoms. Most metals' empty p shells aren't projected on, so their neighbours' counts and shares take in part of that weight.", "The empty d shell of Ca is projected on for the shares, and not for the counts.", "The d shell of Ca is wide enough to take in part of the neighbours' states, so its weight at the Fermi level can be too high.", "These states are calculated without spin–orbit coupling, which would split Au 5d and In 5p."], "structure": {"cell": {"a": 8.396, "b": 4.575, "c": 12.261}, "sites": [["Ca", "4c", 0.1996, 0.25, 0.1676], ["Au", "4c", 0.0088, 0.25, 0.6705], ["Au", "4c", 0.4031, 0.25, 0.4881], ["In", "4c", 0.088, 0.25, 0.4417], ["In", "4c", 0.1648, 0.25, 0.8618]], "relaxed_in": "r²SCAN", "starting_structure": "a guess, made by putting other elements into another crystal's structure, and relaxing or resizing it with learned potentials"}, "values": {"filled_shells": {"Au 5d": {"electrons_per_atom": 9.7, "centre_eV": -4.91, "lower_mark_eV": -6.0, "upper_mark_eV": -3.8}, "In 5s": {"electrons_per_atom": 1.3, "centre_eV": -5.74, "lower_mark_eV": -8.7, "upper_mark_eV": -1.5}, "In 5p": {"electrons_per_atom": 2.5, "centre_eV": -3.08, "lower_mark_eV": -7.0, "upper_mark_eV": -0.4}}, "states_at_the_fermi_level_per_eV_per_atom": 0.36, "mean_states_per_eV_per_atom_in_ranges_from_the_fermi_level": {"−1.5 to 0 eV": 0.39, "−0.3 to 0 eV": 0.41, "0 to 0.3 eV": 0.39, "0 to 1.5 eV": 0.32}, "shares_at_the_fermi_level_percent": {"In 5p": 52, "Ca 3d": 18, "Au 5d": 8, "In 5s": 7, "the rest": 16}, "states_at_the_fermi_level_per_eV_per_atom_of_its_element": {"Ca 3d": 0.32, "Au 5d": 0.074, "In 5s": 0.059, "In 5p": 0.47}}, "ground_state": {"method": "r²SCAN", "program": "our DFT code", "energy_above_hull_meV_per_atom": 10, "magnetic_order": "none"}, "notes_on_the_results": {"notes": ["Within 1.5 eV of the Fermi level the density of states, per eV and atom and averaged over about 0.1 eV, is highest (0.45) at −0.25 eV. Within 1.5 eV of the Fermi level it is lowest (0.25) at +0.80 eV."]}, "run_times": {"this_property": ["Our DFT code, r²SCAN single point with density of states, 2 runs (20 atoms, 120 k-points, 672-point k-mesh for the density of states): 53 to 79 s each on 16 vCPUs (AMD EPYC).", "Of these, the runs added for the analysis of the shells (methods run: r²SCAN) used 14 vCPU-minutes.", "Of these, the runs added for the analysis of the Fermi level (methods run: r²SCAN) used 21 vCPU-minutes.", "A calculation may also rest on runs that weren't added for it."]}}